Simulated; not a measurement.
{"what": "One H atom of 5 eV hits a rearranged form of amorphous SiO₂ with F, along the normal, as an ion from a plasma would", "aimed_at": "point 1 of an evenly scattered sequence", "series": "Other records change one of the energy, the projectile, the angle, the aim and the surface.", "method": "Born–Oppenheimer dynamics on r²SCAN forces from plane-wave PAW DFT in VASP, at a cutoff of 400 eV, with the PAW files O_GW_new, Si_GW, H_GW and F_GW_new, the Γ point, Gaussian smearing of 0.08 eV and no dipole correction. Our script moved the atoms by velocity Verlet, with a varying time step. The slab was relaxed in r²SCAN, to forces of 0.12 eV/Å, and starts at rest, with no thermal or zero-point motion. The H arrives as a neutral atom with 5 eV far from the surface, and stands for an ion that has been neutralised on its way in. It starts spin-polarised, and the total spin is free to change. The atoms at the slab's back are on weak springs, with friction and a mass of at least 16 daltons, so that they take up the shock as a deep solid would. Atoms over 6.8 Å to the side of the first contact have a weaker friction, which takes up what would have spread sideways, unless the projectile has touched them or they're off their sites. Spin-polarised states are tried as atoms come loose. They're also tried every 70 steps while a bond is broken. If a trial's state is lower, and the atom or group that gains the moment is loose, that gets the difference back as motion, having been pulled back by too high a state. Otherwise the difference is lost. Whatever comes clear of the slab is taken out of the cell, and its energy is corrected for the rest of its way by calculating it and the slab apart. The run ends 60 fs after the last atom had 1 eV or was on its way out, or at a limit of time or steps. It goes on for up to 510 fs after the hardest collision while a halogen, or a projectile heavier than He, is driven in and most of the energy is potential, since it may then rebound. If a bond has changed, an atom other than H is over 2 Å from its place, or the slab has gained or lost an atom, it's then relaxed with its back held, which is a sudden quench.", "surface": "The slab was cut from a glass that the learned potential PET-MAD-S 1.6 quenched from the melt, and that r²SCAN+rVV10 relaxed to zero stress. Its lower part is held, and the cut bonds there are capped with H or OH. That potential chose which silanols to condense, and annealed the top, and r²SCAN+rVV10 then chose among several forms. F took the place of every silanol's OH, and one Si bears two. This is one patch of 1.5 nm² of one glass, whose sites differ from each other and from other patches'. It has strained small rings, and hollows about 5 Å deep. Its highest filled level lies at its back. All that, and any count in its name, describes the surface as it was first made. A further search with nothing added, on learned potentials and then in DFT, found a rearranged form, which is the start here. Its energy against the first, in eV a cell, is -1.61 in r²SCAN+rVV10, -1.81 in RPBE and -1.60 in rev-vdW-DF2. Back bonds broken: 3 Si–O. New ones: 3 Si–O. A real surface needn't have this form. For this impact it was repeated sideways, to 2 times the area. The cell is Si₅₈O₁₀₈F₁₂H₁₂, over 290 Å², and 10.7 Å thick. Here only 38 atoms count as its back, and the rest are free.", "known_errors": "This is one trajectory, and no yield or mean. The first collision changes smoothly with the aim and the energy, but what leaves and what damage stays can change wholly with a shift of a few tenths of an Å, as a real surface's vibrations would bring. The surface is undamaged, where one under a plasma is soon disordered. The electrons stay in their ground state, so an ion's neutralisation energy and any heating of the electrons are left out. Along the part of its path that lies no more than 1 Å outside the slab, Lindhard and Scharff's formula puts the projectile's loss to them at 0.9 eV (18% of its energy), which is only a rough guide for so slow an atom, and ignores the slab's gap, which should lessen it. The usual cells' sizes and frictions were tested with the learned potential NEP89 and a ZBL repulsion, on 780 impacts of Ar at 25 to 75 eV on 13 surfaces, against cells of about 800 to 1,500 atoms, which for the amorphous ones were wider but no deeper. The projectile's fate was the same in 97%, and the energy that it kept differed by a mean 0.4% of the impact's. Where either cell lost an atom off its top, both lost as many in about 70%. The counts of broken bonds differed by 28% of their mean. This sort of impact hasn't been checked against measurements.", "depths": "Depths count down from the host's top, which is the highest atom of its own elements in the slab at rest, outside any loose molecule, and are negative above that. Bonds are judged by distance.", "first_atoms_near_the_line_of_flight_in_r²SCAN": [{"atom": "F", "depth_Å": 1.39, "off_the_line_by_Å": 0.56, "bonded_to": "1 Si", "its_shortest_bond_Å": 1.57, "Bader_charge_e": -0.83}, {"atom": "Si", "depth_Å": 2.26, "off_the_line_by_Å": 0.92, "bonded_to": "3 O and 1 F", "its_shortest_bond_Å": 1.57, "Bader_charge_e": 3.24}, {"atom": "O", "depth_Å": 3.13, "off_the_line_by_Å": 1.32, "bonded_to": "2 Si", "its_shortest_bond_Å": 1.61, "Bader_charge_e": -1.6}, {"atom": "O", "depth_Å": 3.16, "off_the_line_by_Å": 1.89, "bonded_to": "2 Si", "its_shortest_bond_Å": 1.62, "Bader_charge_e": -1.62}], "outcome_in_r²SCAN": "The H is reflected, and keeps 3.57 eV (71.4% of its energy). Nothing else leaves within 108 fs. No bond is left broken or new.", "the_trajectory_in_r²SCAN": {"fs": 108, "steps": 160, "the_projectile's_greatest_depth_Å": 0.88, "its_closest_approaches_Å": {"F": 0.93, "O": 2.02, "Si": 1.67}, "what_came_clear": [{"what": "H", "through": "the top", "clear_after_fs": 48, "kinetic_energy_far_away_eV": 3.57, "degrees_from_the_normal": 46, "turned_by_degrees": 134, "cost_of_the_rest_of_its_way_when_taken_out_eV": 0.01}], "greatest_kinetic_energy_of_one_of_the_slab's_atoms_eV": {"O": {"in_the_trajectory": 0.08, "from_a_head-on_collision_of_two_free_atoms": 1.12}, "Si": {"in_the_trajectory": 0.16, "from_a_head-on_collision_of_two_free_atoms": 0.67}, "F": {"in_the_trajectory": 0.51, "from_a_head-on_collision_of_two_free_atoms": 0.96}}, "where_the_energy_is_at_the_end_eV": {"the_motion_of_all_that_left": 3.57, "the_motion_of_all_that_stayed": 0.56, "potential_energy": 0.76, "taken_up_by_friction": 0.08, "lost_in_changes_of_electronic_state": 0.0, "lost_by_the_total's_error": 0.02}, "some_steps": {"columns": ["fs", "the projectile's depth, Å", "its kinetic energy, eV", "its nearest atom, Å", "the slab's kinetic energy, eV", "the potential energy, eV"], "rows": [[0.3, -1.4, 5.02, "F 2.85", 0.0, -0.02], [2.3, -0.77, 4.96, "F 2.23", 0.0, 0.03], [4.4, -0.15, 4.53, "F 1.63", 0.0, 0.46], [6.7, 0.47, 2.64, "F 1.09", 0.03, 2.32], [8.6, 0.79, 1.13, "F 0.94", 0.16, 3.7], [10.3, 0.88, 1.96, "F 1.12", 0.42, 2.6], [13.0, 0.83, 3.73, "F 1.77", 0.59, 0.65], [15.3, 0.72, 4.14, "O 2.28", 0.54, 0.3], [22.0, 0.37, 4.19, "F 2.16", 0.39, 0.4], [29.2, -0.09, 3.38, "F 1.43", 0.55, 1.05], [37.5, -0.97, 0.89, "F 0.93", 0.45, 3.64], [46.2, -2.36, 3.58, "F 2.67", 0.87, 0.51], [86.6, null, null, null, 0.55, 0.81]]}}, "the_hardest_collision": {"about": "The step with the greatest force on the projectile, before anything had left. Its potential energy counts from the slab at rest and the projectile far away, and is a single point in each method on r²SCAN's structures.", "fs": 8.6, "depth_Å": 0.79, "nearest_atom": "F", "distance_Å": 0.94, "r²SCAN_force_eV_per_Å": 8.9, "the_projectile's_kinetic_energy_eV": 1.13, "potential_energy_eV": {"r²SCAN": 3.7, "r²SCAN+rVV10": 3.64, "PBEsol": 3.32, "RPBE": 3.78}, "the_methods'_spread": "0.46 eV, which is 9% of the impact's energy"}, "starting_structure": {"about": "36 atoms at and beneath the first contact, relaxed in r²SCAN. All places are in Cartesian Å, with x and y from the aim, and z from the host's top. The line of flight crosses x = y = 0 at z = 2.78.", "cell": [[11.864, 12.041, 0.0], [-12.232, 12.041, 0.0], [0.0, 0.0, 24.7]], "r²SCAN_gap_on_these_k-points_eV": 6.52, "atoms": ["F 4.53 1.48 0.84", "F 0.33 4.23 0.21", "O 2.47 2.71 0.00", "F -3.18 -2.47 0.00", "F 0.85 -3.90 -0.19", "Si 3.93 2.18 -0.43", "Si 1.18 3.33 -0.76", "O -1.56 -4.11 -1.17", "O 0.21 2.14 -1.27", "Si -2.95 -3.28 -1.33", "F 0.36 -0.43 -1.39", "Si 0.03 -4.22 -1.49", "O 3.81 1.10 -1.64", "O 1.75 4.20 -1.99", "Si 0.29 0.87 -2.26", "O -2.91 -2.21 -2.56", "O 0.44 -3.18 -2.65", "O -1.08 0.76 -3.13", "Si 3.25 0.81 -3.13", "O 1.63 0.96 -3.16", "O -3.22 2.38 -3.39", "O 3.68 -0.69 -3.55", "O 3.67 -3.30 -3.79", "O -2.25 -4.27 -3.90", "Si -2.48 -2.68 -4.05", "Si -1.85 1.82 -4.07", "O 3.90 1.86 -4.19", "Si 0.32 -2.80 -4.21", "O -0.73 2.95 -4.32", "O -1.07 -1.99 -4.44", "Si 3.19 -1.93 -4.48", "O 1.57 -1.85 -4.59", "Si -0.68 4.52 -4.67", "O 0.31 -4.16 -5.13", "O -2.38 1.22 -5.46", "O -0.77 0.17 -7.22"]}, "run_times": ["r²SCAN relaxation in VASP, 2 runs (190 atoms): 3,731 to 4,796 s each on 32 vCPUs (AMD EPYC, Intel Xeon).", "single points of a free atom or molecule in VASP, in several spin states (r²SCAN) (1 atoms): 30 s on 16 vCPUs (AMD EPYC).", "a leg of a r²SCAN trajectory in VASP, 7 runs (191 atoms): 1,752 to 8,304 s each on 32 vCPUs (AMD EPYC, Intel Xeon).", "single points in VASP (r²SCAN, r²SCAN+rVV10, PBEsol, RPBE), 2 runs (190 to 191 atoms): 1,447 to 1,847 s each on 32 vCPUs (AMD EPYC, Intel Xeon).", "single points of a free atom or molecule in VASP, in several spin states (r²SCAN, r²SCAN+rVV10, PBEsol, RPBE) (1 atoms): 65 s on 16 vCPUs (AMD EPYC).", "r²SCAN single point in VASP, with Bader's charges by critic2 (190 atoms): 680 s on 32 vCPUs (AMD EPYC)."]}